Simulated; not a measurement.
{"formula": "FrCeAgS3", "space_group": "Cmcm", "property": "orbital make-up of the electronic states", "method": {"name": "r²SCAN+rVV10, with Löwdin's projections of the states", "program": "our DFT code", "known_error": "In our tests on 61 crystals, our DFT code and VASP agreed within 0.05 eV on a centre and 1 point on a share nine times in ten, but another choice of orbitals often changes a share by 10 to 60% of itself, and typically moves a centre by 0.1 eV, or by 0.3 for an early metal's d and 0.7 for a metal's p."}, "notes": ["Our DFT code projects the states on free atoms' orbitals, made orthogonal by Löwdin's method, and our own script averages over energy, so counts and shares are approximate.", "A shell's centre is the mean energy of the middle 80% of its filled states, over all its element's atoms, and its marks are the means around their 10% and 90% points. Its count includes its share of the bonds, so a formally empty shell has one too.", "Energies are from the valence-band top, and states are counted down to −12 eV, or −17 for Ce 5d and S 3p. A shell may have gaps between its marks, so its centre is a mean and needn't be a level. Weight in a distant band can pull a mark far out, and the centre too.", "The shares of the highest filled and the lowest empty state are means over any states that are degenerate with them. Those within 0.3 eV can differ, since a flatter band nearby can outweigh that state.", "The rest of the states lies in shells that aren't named, such as most elements' outer s, or in no orbital, as between the atoms. Most metals' empty p shells aren't projected on, so their neighbours' counts and shares take in part of that weight.", "The d shell of Ce is wide enough to take in part of the neighbours' states, so its weight in the filled states can be too high.", "These states are calculated without spin–orbit coupling, which would split Ce 4f.", "The remaining notes are on the crystal's structure and ground state.", "Nearly all the compounds of Fr from which the hull is built are copies of like elements' compounds, so a missing competing phase is likelier than usual.", "r²SCAN leaves the 4f electron of trivalent Ce at the Fermi level, which can make an insulator a metal. A partly filled 4f shell has several states in r²SCAN, and a calculation can end in one that is up to 0.1 eV per atom above the lowest.", "r²SCAN+rVV10 puts Cu's and Ag's filled d levels too high, so such a compound's gap is typically 0.6 to 1.1 eV too narrow, and can close.", "With spin–orbit coupling a gap in r²SCAN+rVV10 is usually too narrow, so it needn't be nearer the real one than the gap without."], "caution": "The crystal's structure or ground state is in some doubt; see the notes after the results.", "values": {"filled_shells": {"Ag 4d": {"electrons_per_atom": 9.8, "centre_eV": -3.53, "lower_mark_eV": -4.3, "upper_mark_eV": -1.1}, "Ce 5d": {"electrons_per_atom": 2.2, "centre_eV": null, "lower_mark_eV": null, "upper_mark_eV": -1.1}, "Ce 4f": {"electrons_per_atom": 1.0, "centre_eV": -0.79, "lower_mark_eV": -2.1, "upper_mark_eV": -0.3}, "S 3p": {"electrons_per_atom": 4.7, "centre_eV": -1.86, "lower_mark_eV": -4.0, "upper_mark_eV": -0.4}}, "shares_within_0.3_eV_of_the_valence_band_top_percent": {"S 3p": 63, "Ag 4d": 19, "Ce 4f": 12, "Ce 5d": 2, "the rest": 4}, "shares_within_0.3_eV_of_the_conduction_band_bottom_percent": {"Ce 4f": 97, "S 3p": 2, "Ce 5d": 1, "the rest": 1}, "shares_of_the_highest_filled_state_percent": {"S 3p": 69, "Ag 4d": 18, "Ce 4f": 7, "Ce 5d": 3, "the rest": 3}, "shares_of_the_lowest_empty_state_percent": {"Ce 4f": 99, "the rest": 1}}, "structure": {"cell": {"a": 4.156, "b": 15.364, "c": 10.582}, "sites": [["Fr", "4c", 0, 0.2587, 0.25], ["Ag", "4c", 0, 0.5423, 0.25], ["Ce", "4a", 0, 0, 0], ["S", "4c", 0, 0.9464, 0.25], ["S", "8f", 0, 0.3851, 0.5402]], "relaxed_in": "r²SCAN+rVV10", "starting_structure": "a guess, made by putting other elements into another crystal's structure, with its cell estimated from like compounds, by learned potentials and a fit to DFT's volumes"}, "ground_state": {"method": "r²SCAN+rVV10", "program": "our DFT code", "energy_above_hull_meV_per_atom": 0, "magnetic_order": "none"}, "notes_on_the_results": {"notes": ["Part of Ce 5d lies far down, among the s bands, which pull its lower mark down to −11.7 eV, and can pull its centre too, which comes out at −3.43 eV, so neither is given as a value.", "The remaining notes are on the crystal's structure and ground state.", "Its Ce comes out tetravalent, with no moment, which is doubtful in a compound without N, O, F or Cl: in our tests Ce was trivalent in all 30 such compounds that had a gap and a measured structure, though most of their formulas ask for that. So the real crystal, if it exists, may have moments on Ce, and then a narrower gap or none, whatever the method's usual error."]}, "run_times": {"this_property": ["Our DFT code, r²SCAN+rVV10 single point with density of states (12 atoms, 147 k-points, 1,176-point k-mesh for the density of states): 72 s on 16 vCPUs (Intel Xeon)."]}}